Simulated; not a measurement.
{"formula": "SrNi5Sb2", "space_group": "Immm", "property": "plasma frequency and Fermi velocity", "method": {"name": "r²SCAN", "program": "The DFT code and BoltzTraP2 26.3.1", "known_error": "In our tests on 28 metals, its plasma frequencies missed the measured ones by 13% in the median and were mostly too high, most of all in the magnets Fe and FeSn, at 1.7 and 2.6 times the measured."}, "notes": ["BoltzTraP2 interpolated the bands from 1976 irreducible k-points. The sums over the Fermi surface are at 300 K, without spin–orbit coupling. The plasma frequency is Drude's, unscreened. All electrons are taken to have one mean free path λ, which isn't calculated. Correlations that make electrons heavier are left out."], "structure": {"cell": {"a": 3.966, "b": 6.71, "c": 10.02}, "sites": [["Sr", "2a", 0, 0, 0], ["Ni", "2d", 0.5, 0, 0.5], ["Ni", "8l", 0, 0.1767, 0.375], ["Sb", "4j", 0.5, 0, 0.2554]], "relaxed_in": "r²SCAN", "starting_structure": "a guess, made by putting other elements into a known structure and scaling its cell"}, "values": {"plasma_frequency_eV": 3.23, "rms_fermi_velocity_1e5_m_per_s": 2.79, "resistivity_times_mean_free_path_1e-16_ohm_m2": 14.7, "lowest_plasma_frequency_eV": 2.85, "highest_plasma_frequency_eV": 3.6, "resistivity_times_mean_free_path_along_best_axis_1e-16_ohm_m2": 10.7, "resistivity_times_mean_free_path_along_worst_axis_1e-16_ohm_m2": 20.8}, "ground_state": {"method": "r²SCAN", "program": "dft", "energy_above_hull_meV_per_atom": 175, "magnetic_order": "none"}, "notes_on_the_results": {"notes": ["The plasma frequency is 3.60 eV along a, 3.20 along b and 2.85 along c, with a root mean square of 3.23. On their own k-mesh, these sums have 0.86 states per eV and atom at the Fermi level.", "The resistivity times λ is 10.7 × 10⁻¹⁶ Ω m² along a, 16.2 along b and 20.8 along c, with a harmonic mean of 14.7."]}, "run_times": {"this_property": ["r²SCAN single point with band energies (8 atoms, 320 k-points, bands at 98 k-points): 17 s on 4 vCPUs (AMD EPYC).", "r²SCAN single point with band energies, 7 runs (8 atoms, 320 k-points): from 12 s (bands at 268 k-points) to 31 s (bands at 988 k-points) on 16 vCPUs (AMD EPYC), summing to 1.9 min.", "BoltzTraP2, band interpolation and Boltzmann transport, 4 runs (8 atoms): from 4 s (7 bands, 98 irreducible k-points) to 22 s (8 bands, 1,976 irreducible k-points) on 4 vCPUs (AMD EPYC), summing to 35 s.", "Together these used 34 vCPU-minutes."]}}